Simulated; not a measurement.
{"formula": "HfV2Ru5B2", "space_group": "P4/mbm", "property": "orbital make-up of the electronic states", "method": {"name": "r²SCAN, with Löwdin's projections of the states", "program": "our DFT code", "known_error": "In our tests on 61 crystals, our DFT code and VASP agreed within 0.05 eV on a centre and 1 point on a share nine times in ten, but another choice of orbitals often changes a share by 10 to 60% of itself, and typically moves a centre by 0.1 eV, or by 0.3 for an early metal's d and 0.7 for a metal's p."}, "notes": ["Our DFT code projects the states on free atoms' orbitals, made orthogonal by Löwdin's method, and our own script averages over energy, so counts and shares are approximate.", "A shell's centre is the mean energy of the middle 80% of its filled states, over all its element's atoms, and its marks are the means around their 10% and 90% points. Its count includes its share of the bonds, so a formally empty shell has one too.", "Energies are from the Fermi level, and states are counted down to −12 eV, or −17 for Hf 5d, V 3d and B 2p. A shell may have gaps between its marks, so its centre is a mean and needn't be a level. Weight in a distant band can pull a mark far out, and the centre too.", "Densities of states are of both spins, and are converged to about 5%, except beside narrow peaks and in dips. Those at the Fermi level are averaged over about 0.1 eV, so beside a steep edge they take in its tail.", "The rest of the states lies in shells that aren't named, such as most elements' outer s, or in no orbital, as between the atoms. Most metals' empty p shells aren't projected on, so their neighbours' counts and shares take in part of that weight.", "These states are calculated without spin–orbit coupling, which would split Hf 5d.", "The remaining notes are on the crystal's structure and ground state.", "r²SCAN can give a metal moments that are too large, or that the real one lacks, and can choose the wrong order."], "caution": "The crystal's structure or ground state is in some doubt; see the notes after the results.", "structure": {"cell": {"a": 9.29, "c": 2.985}, "sites": [["Hf", "2a", 0, 0, 0], ["V", "4g", 0.1773, 0.6773, 0], ["Ru", "2c", 0, 0.5, 0.5], ["Ru", "8j", 0.0757, 0.2195, 0.5], ["B", "4g", 0.3784, 0.8784, 0]], "relaxed_in": "r²SCAN", "starting_structure": "a guess, made by putting other elements into a known structure and scaling its cell"}, "values": {"filled_shells": {"Hf 5d": {"electrons_per_atom": 3.0, "centre_eV": -2.88, "lower_mark_eV": -5.0, "upper_mark_eV": -1.0}, "V 3d": {"electrons_per_atom": 3.7, "centre_eV": -1.81, "lower_mark_eV": -4.2, "upper_mark_eV": -0.4}, "Ru 4d": {"electrons_per_atom": 7.3, "centre_eV": -2.87, "lower_mark_eV": -5.6, "upper_mark_eV": -0.8}, "B 2p": {"electrons_per_atom": 2.4, "centre_eV": -4.47, "lower_mark_eV": -6.2, "upper_mark_eV": -1.4}}, "states_at_the_fermi_level_per_eV_per_atom": 0.25, "mean_states_per_eV_per_atom_in_ranges_from_the_fermi_level": {"−1.5 to 0 eV": 0.94, "−0.3 to 0 eV": 0.48, "0 to 0.3 eV": 0.21, "0 to 1.5 eV": 0.78}, "shares_at_the_fermi_level_percent": {"Ru 4d": 47, "V 3d": 33, "B 2p": 5, "Hf 5d": 4, "the rest": 11}, "states_at_the_fermi_level_per_eV_per_atom_of_its_element": {"Hf 5d": 0.096, "V 3d": 0.42, "Ru 4d": 0.24, "B 2p": 0.067}}, "ground_state": {"method": "r²SCAN", "program": "our DFT code", "energy_above_hull_meV_per_atom": 205, "magnetic_order": "antiferromagnetic", "kind_of_order_is_decided_in_this_method": false}, "notes_on_the_results": {"notes": ["Within 1.5 eV of the Fermi level the density of states, per eV and atom and averaged over about 0.1 eV, is highest (1.31) at −1.35 eV. Within 1.5 eV of the Fermi level it is lowest (0.20) at +0.15 eV.", "The remaining notes are on the crystal's structure and ground state.", "The magnetic order is undecided, since the lowest states are too close to rank with confidence."]}, "run_times": {"this_property": ["Our DFT code, r²SCAN single point with density of states (20 atoms, 192 k-points, 1,078-point k-mesh for the density of states, spin-polarised): 3.4 min on 16 vCPUs (AMD EPYC)."]}}